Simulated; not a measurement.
{"series": "Diffusion of N as an interstitial along interfaces of IrAl (CsCl type)", "what_changes": "the liner or cap", "about": "These values are gathered from the members' own records, and the series may have further members that aren't given here. A pair of members is compared in the methods that have both. The methods disagree on it if two put it in opposite orders, each by more than any stated margin, and it's otherwise too close to tell if one is within that margin. Signs are counted likewise. A percentage is null where the mean size is within the margin. Agreement between methods doesn't show that they're right.", "quantities": [{"quantity": "migration barrier in the easiest direction, in eV", "methods_and_checks": ["r²SCAN forms and saddles in the DFT code, from a learned potential's search, with the other methods as single points on those structures, scaled to their own lattices. They're at 0 K, with one defect in a small periodic cell. Each migration barrier counts from the lowest state in its own cell, so an interface that binds the mover can have a higher one than the crystal and still carry more. A migration barrier leaves out the cost of forming the defect. Antisites weren't sought beside a guest, while one of the host's own defects stands for any small group that was found with that atom less or more. Guests weren't tried inside the liner or cap. This sort missed its lab check, of activation energies along wires' interfaces. Differences between liners or caps were off by 0.39 eV, or 128% of their measured size. Real liners and caps are often amorphous, and ours are crystals."], "members": [{"member": "coincidence interface of IrAl(110) with O-terminated α-quartz SiO2(0001)", "note": "The clean interface already has Ir on sites of the crystal's Al (1.3 to 1.4 Å from the plane). Sites here are named by their atoms in the clean cell. So a guest or vacancy in such an atom's place is really on the other sublattice, and its binding includes that antisite's removal, while the other element in its place restores the crystal's order.", "r²SCAN": 2.08, "PBEsol": 1.97, "RPBE": 1.86}, {"member": "coincidence interface of IrAl(110) with Ta-terminated WC-type TaN(0001)", "r²SCAN": 1.87, "PBEsol": 1.7, "RPBE": 1.64}], "agreement": {"margin": 0.05, "all methods": {"on_each_member's_sign": {"agree": 2, "disagree": 0}, "on_each_pair's_order": {"agree": 1, "disagree": 0}}, "PBEsol against r²SCAN": {"on_each_member's_sign": {"agree": 2, "disagree": 0}, "on_each_pair's_order": {"agree": 1, "disagree": 0}, "mean_difference": -0.14, "mean_absolute_difference_as_percent_of_the_mean_size": 7.1, "mean_absolute_difference_in_changes_between_members_as_percent_of_their_mean_size": 28.6}, "RPBE against r²SCAN": {"on_each_member's_sign": {"agree": 2, "disagree": 0}, "on_each_pair's_order": {"agree": 1, "disagree": 0}, "mean_difference": -0.225, "mean_absolute_difference_as_percent_of_the_mean_size": 11.4, "mean_absolute_difference_in_changes_between_members_as_percent_of_their_mean_size": 4.8}}}, {"quantity": "segregation energy of the lowest state, in eV (negative where it's bound)", "methods_and_checks": ["r²SCAN forms and saddles in the DFT code, from a learned potential's search, with the other methods as single points on those structures, scaled to their own lattices. They're at 0 K, with one defect in a small periodic cell. Each migration barrier counts from the lowest state in its own cell, so an interface that binds the mover can have a higher one than the crystal and still carry more. A migration barrier leaves out the cost of forming the defect. Antisites weren't sought beside a guest, while one of the host's own defects stands for any small group that was found with that atom less or more. Guests weren't tried inside the liner or cap. This sort missed its lab check, of activation energies along wires' interfaces. Differences between liners or caps were off by 0.39 eV, or 128% of their measured size. Real liners and caps are often amorphous, and ours are crystals. The perfect crystal's energy, from which a segregation energy counts, is corrected to a cell of 432 sites, by r²SCAN's change there, in every method. "], "members": [{"member": "coincidence interface of IrAl(110) with O-terminated α-quartz SiO2(0001)", "note": "The clean interface already has Ir on sites of the crystal's Al (1.3 to 1.4 Å from the plane). Sites here are named by their atoms in the clean cell. So a guest or vacancy in such an atom's place is really on the other sublattice, and its binding includes that antisite's removal, while the other element in its place restores the crystal's order.", "r²SCAN": -3.56, "PBEsol": -3.22, "RPBE": -3.03}, {"member": "coincidence interface of IrAl(110) with Ta-terminated WC-type TaN(0001)", "r²SCAN": -3.7, "PBEsol": -3.47, "RPBE": -3.22}], "agreement": {"margin": 0.05, "all methods": {"on_each_member's_sign": {"agree": 2, "disagree": 0}, "on_each_pair's_order": {"agree": 1, "disagree": 0}}, "PBEsol against r²SCAN": {"on_each_member's_sign": {"agree": 2, "disagree": 0}, "on_each_pair's_order": {"agree": 1, "disagree": 0}, "mean_difference": 0.285, "mean_absolute_difference_as_percent_of_the_mean_size": 7.9, "mean_absolute_difference_in_changes_between_members_as_percent_of_their_mean_size": 78.6}, "RPBE against r²SCAN": {"on_each_member's_sign": {"agree": 2, "disagree": 0}, "on_each_pair's_order": {"agree": 1, "disagree": 0}, "mean_difference": 0.505, "mean_absolute_difference_as_percent_of_the_mean_size": 13.9, "mean_absolute_difference_in_changes_between_members_as_percent_of_their_mean_size": 35.7}}}, {"quantity": "migration barrier in the easiest direction less the perfect crystal's, in eV", "methods_and_checks": ["r²SCAN forms and saddles in the DFT code, from a learned potential's search, with the other methods as single points on those structures, scaled to their own lattices. They're at 0 K, with one defect in a small periodic cell. Each migration barrier counts from the lowest state in its own cell, so an interface that binds the mover can have a higher one than the crystal and still carry more. A migration barrier leaves out the cost of forming the defect. Antisites weren't sought beside a guest, while one of the host's own defects stands for any small group that was found with that atom less or more. Guests weren't tried inside the liner or cap. This sort missed its lab check, of activation energies along wires' interfaces. Differences between liners or caps were off by 0.39 eV, or 128% of their measured size. Real liners and caps are often amorphous, and ours are crystals."], "members": [{"member": "coincidence interface of IrAl(110) with O-terminated α-quartz SiO2(0001)", "note": "The clean interface already has Ir on sites of the crystal's Al (1.3 to 1.4 Å from the plane). Sites here are named by their atoms in the clean cell. So a guest or vacancy in such an atom's place is really on the other sublattice, and its binding includes that antisite's removal, while the other element in its place restores the crystal's order.", "r²SCAN": 1.6, "PBEsol": 1.48, "RPBE": 1.42}, {"member": "coincidence interface of IrAl(110) with Ta-terminated WC-type TaN(0001)", "r²SCAN": 1.39, "PBEsol": 1.21, "RPBE": 1.2}], "agreement": {"margin": 0.05, "all methods": {"on_each_member's_sign": {"agree": 2, "disagree": 0}, "on_each_pair's_order": {"agree": 1, "disagree": 0}}, "PBEsol against r²SCAN": {"on_each_member's_sign": {"agree": 2, "disagree": 0}, "on_each_pair's_order": {"agree": 1, "disagree": 0}, "mean_difference": -0.15, "mean_absolute_difference_as_percent_of_the_mean_size": 10.0, "mean_absolute_difference_in_changes_between_members_as_percent_of_their_mean_size": 28.6}, "RPBE against r²SCAN": {"on_each_member's_sign": {"agree": 2, "disagree": 0}, "on_each_pair's_order": {"agree": 1, "disagree": 0}, "mean_difference": -0.185, "mean_absolute_difference_as_percent_of_the_mean_size": 12.4, "mean_absolute_difference_in_changes_between_members_as_percent_of_their_mean_size": 4.8}}}, {"quantity": "activation energy of that mover's dilute flux in the easiest direction less the perfect crystal's, in eV (with the segregation energy counted)", "methods_and_checks": ["r²SCAN forms and saddles in the DFT code, from a learned potential's search, with the other methods as single points on those structures, scaled to their own lattices. They're at 0 K, with one defect in a small periodic cell. Each migration barrier counts from the lowest state in its own cell, so an interface that binds the mover can have a higher one than the crystal and still carry more. A migration barrier leaves out the cost of forming the defect. Antisites weren't sought beside a guest, while one of the host's own defects stands for any small group that was found with that atom less or more. Guests weren't tried inside the liner or cap. This sort missed its lab check, of activation energies along wires' interfaces. Differences between liners or caps were off by 0.39 eV, or 128% of their measured size. Real liners and caps are often amorphous, and ours are crystals. The perfect crystal's energy, from which a segregation energy counts, is corrected to a cell of 432 sites, by r²SCAN's change there, in every method. "], "members": [{"member": "coincidence interface of IrAl(110) with O-terminated α-quartz SiO2(0001)", "note": "The clean interface already has Ir on sites of the crystal's Al (1.3 to 1.4 Å from the plane). Sites here are named by their atoms in the clean cell. So a guest or vacancy in such an atom's place is really on the other sublattice, and its binding includes that antisite's removal, while the other element in its place restores the crystal's order.", "r²SCAN": -1.96, "PBEsol": -1.74, "RPBE": -1.61}, {"member": "coincidence interface of IrAl(110) with Ta-terminated WC-type TaN(0001)", "r²SCAN": -2.31, "PBEsol": -2.26, "RPBE": -2.03}], "agreement": {"margin": 0.05, "all methods": {"on_each_member's_sign": {"agree": 2, "disagree": 0}, "on_each_pair's_order": {"agree": 1, "disagree": 0}}, "PBEsol against r²SCAN": {"on_each_member's_sign": {"agree": 2, "disagree": 0}, "on_each_pair's_order": {"agree": 1, "disagree": 0}, "mean_difference": 0.135, "mean_absolute_difference_as_percent_of_the_mean_size": 6.3, "mean_absolute_difference_in_changes_between_members_as_percent_of_their_mean_size": 48.6}, "RPBE against r²SCAN": {"on_each_member's_sign": {"agree": 2, "disagree": 0}, "on_each_pair's_order": {"agree": 1, "disagree": 0}, "mean_difference": 0.315, "mean_absolute_difference_as_percent_of_the_mean_size": 14.8, "mean_absolute_difference_in_changes_between_members_as_percent_of_their_mean_size": 20.0}}}]}